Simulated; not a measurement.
{"formula": "Cs4EuCl6", "space_group": "R-3c", "property": "magnetic ground state among collinear orders", "method": {"name": "r²SCAN+rVV10", "program": "dft", "known_error": "On compounds whose moments are Eu's in our tests, it told rightly whether a magnet has a net moment or is an antiferromagnet in 40 of 65, gave a net moment to 25 of the 51 antiferromagnets, and gave moments to all 6 that have no magnetic order. Its competing phases and elements may have used any of our builds. Put on one zero, their energies agreed within 0.13 meV per atom in nine of ten, but about one magnetic run in fifty ended in another state."}, "notes": ["The moments are spins alone, and a site's is that within a sphere whose radius is about 0.4 of its atom's shortest bond.", "r²SCAN can make the volume of a compound of divalent Eu 5% too small.", "r²SCAN puts europium's filled 4f states too high, so the real gap may be much wider than r²SCAN's."], "caution": "Some of these results are doubtful; see the notes after them.", "values": {"magnetic_order": "ferromagnetic", "kind_of_order_is_decided_in_this_method": false, "net_moment_μB_per_formula_unit": 7.0, "magnetisation_T": 0.2, "site_moments_μB": {"Eu": 6.86}, "list_of_orders": [{"order": "parallel spins", "energy_meV_per_magnetic_atom": 0}, {"order": "spins opposed in half of the Eu–Eu pairs at 8.01 Å", "energy_meV_per_magnetic_atom": 0.0}, {"order": "spins opposed in 2/3 of the Eu–Eu pairs at 8.01 Å", "energy_meV_per_magnetic_atom": 0.0}, {"order": "spins opposed in 1/3 of the Eu–Eu pairs at 8.01 Å", "energy_meV_per_magnetic_atom": 0.1}, {"order": "spins opposed in all of the Eu–Eu pairs at 8.01 Å", "energy_meV_per_magnetic_atom": 0.1}]}, "structure": {"cell": {"a": 13.028, "c": 16.606}, "sites": [["Cs", "6a", 0, 0, 0.25], ["Cs", "18e", 0.3702, 0, 0.25], ["Eu", "6b", 0, 0, 0], ["Cl", "36f", 0.0258, 0.1898, 0.4]], "relaxed_in": "r²SCAN+rVV10", "starting_structure": "a guess, made by putting other elements into another crystal's structure, and relaxing or resizing it with learned potentials"}, "ground_state": {"method": "r²SCAN+rVV10", "program": "dft", "energy_above_hull_meV_per_atom": 7}, "notes_on_the_results": {"notes": ["By their coarse meshes of k-points, the list's energies can be several meV off.", "The magnetic order is undecided, since the lowest states are too close to rank with confidence. One of them has opposed spins and no net moment, and the values are for another. The spins lie 8.0 Å or more apart and hardly couple, so they would be paramagnetic at all but the lowest temperatures.", "This is the lowest state found from five collinear starts. The list's distances and energies, per Eu, are from rougher runs with fewer k-points, on the structure relaxed from parallel spins. An order that turns over less often, as with two layers up and two down, or unevenly, as with one spin in four, lies closer to parallel spins, at 0.0 meV per Eu with the full k-points, but isn't counted as the best other state."]}}